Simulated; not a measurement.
{"reaction": "IrH(CO)4 + HCOOH → Ir(HCOO)(CO)4 + H2", "what": "Protolysis in the gas: the HCOO of HCOOH takes the place of H on Ir, and that leaves with its H.", "abbreviations": {"HCOO": "formate"}, "about": "One reaction of two uncharged molecules in the gas. The first is a precursor for atomic layer or chemical vapour deposition, a fragment of one or the product of its earlier exchanges, and the other a co-reactant, etchant, by-product or radical that it may meet. Such reactions run where doses overlap, and are only analogues of those on a surface. The reaction was listed by rule, so the same pair may react faster in another way, and its molecules may never have been made. Each is taken as a monomer, though some, such as BH3 and many of Al's, dimerise. Formulas show which atoms are joined, and no multiple bonds.", "method": {"program": "PySCF 2.15.1, in Gaussian basis sets with density fitting. Elements beyond Kr have scalar-relativistic core potentials, and lighter ones no relativity.", "search": "The learned potential OrbMol-v2 searched each molecule's shapes, conformers and spins. It sought the path from random guesses with the bonds half made, and by drawing the free molecules together, and followed each saddle down on both sides. Isomers of one complex are taken to interconvert freely.", "structures": "The lowest few forms of each molecule and the lowest path's saddles were relaxed in ωB97X-D3(BJ), in def2-TZVP with def2-SVP on C and H. So were that path's intermediates, and the reactants' complex and the deepest one where the potential binds them by over 34 kJ/mol, in one whole spin. That functional also gave the harmonic vibrations (by finite differences), the dipoles, the Mayer bond orders and the Hirshfeld charges, whose free atoms are spherical, spin-restricted Hartree–Fock ones.", "energies": "Single points on those structures in def2-TZVPD, with no counterpoise correction. ωB97M-V is the main method, and each molecule has the spin that is lowest in it. Open shells are unrestricted, and so is a singlet saddle, pair's complex or molecule with a partly filled d shell, where ωB97X-D3(BJ) finds that lower. Those states were tested for stability only in that functional, from which the others start. The d⁰ molecules of Cr, Ru and Os were tested too, unless a doubt says otherwise, but are taken as open shells only where all four functionals prefer that by 8 kJ/mol or more, since exact exchange favours it. Other singlet molecules are restricted and untested. r²SCAN has no exact exchange, and usually puts barriers too low. Spin–orbit coupling is left out, but for the levels of free O, OH and halogen atoms, which are from separate first-order PBE0 runs in our DFT code.", "CCSD(T)": "On restricted Hartree–Fock orbitals with a frozen core, in def2-TZVPP, plus MP2's change on going to def2-QZVPP. It isn't extrapolated to a complete basis. Transition metals' outer s and p shells, and the d shells of Ga to Br and In to I, are correlated in these valence bases with no counterpoise correction, which overbinds their saddles and complexes (by up to 26 kJ/mol, or 39%, in a few tests in MP2).", "thermal_terms": "Ideal gases at 1 bar, of rigid rotors with unscaled harmonic vibrations, each in one conformer. The entropy of modes under about 100 cm⁻¹ is damped by Grimme's formula. All the methods share these terms."}, "known_errors": ["Against measurements on small molecules, ωB97M-V missed three of our five marks. Its reaction enthalpies are off by 7 kJ/mol on average (8%) in 27 cases with no transition metal, which passed, and by 20 (24%) in 14 with one, which missed. Its 16 rates of abstraction are off threefold on average, which passed. Its 12 other rates are off twentyfold, and their changes between like cases by 106%, which missed. The worst are its only two of transition metals: Ti(NMe2)4 with NH3 is ten million times too slow, for no known reason, and Fe(CO)4 with H2, which changes spin, 20,000 times too fast. Its 20 activation energies are off by 7 kJ/mol (42%), which missed. In that order CCSD(T), which lacks that Ti case, is off by 6%, 16%, elevenfold, eightfold and 21%. Four more cases have no calculated rate. Nearly all the rates are of silanes and germanes, and none is of Mo, W, Ru, Rh or Ir, nor of an exchange between centres, a silylation, an addition to an oxo or a transfer of O.", "In 47 random cases with a rate, most of them small, a separate search from other random starts gave one over ten times higher in 1 (2%), by 300,000 times, and over ten times lower in 2.", "DFT refines only the potential's lowest saddle for a stage, unless that fails. "], "molecules": {"IrH(CO)4": {"spin": "singlet", "reacting_bonds": ["Ir–H 1.62 Å, order 0.76"], "charges_e": ["Ir -0.02"], "dipole_D": 0.79, "symmetry_number": 3}, "HCOOH": {"spin": "singlet", "reacting_bonds": ["H–O 0.97 Å, order 0.95"], "dipole_D": 1.52, "symmetry_number": 1}, "Ir(HCOO)(CO)4": {"spin": "singlet", "reacting_bonds": ["Ir–O 2.07 Å, order 0.48; summed over that group's 2 donor atoms, 0.54"], "charges_e": ["Ir +0.11"], "dipole_D": 2.79, "symmetry_number": 1}, "H2": {"spin": "singlet", "reacting_bonds": ["H–H 0.76 Å, order 1.00"], "dipole_D": 0.0, "symmetry_number": 2}}, "reaction_enthalpy_at_298_K_kJ_mol": {"ωB97M-V": 56.7, "PW6B95-D3(BJ)": 52.5, "PBE0-D3(BJ)": 62.9, "r²SCAN-D4": 44.6, "CCSD(T)": 55.7, "range": "18.3 kJ/mol, 34% of their mean size", "signs": "agree"}, "of_which_zero_point_kJ_mol": -20.8, "reaction_entropy_at_298_K_J_mol_K": -46.4, "ωB97M-V_reaction_free_energy_at_1_bar_kJ_mol": {"100 °C": 74.3, "200 °C": 78.9, "300 °C": 83.1, "400 °C": 87.0}, "paths": [{"whole_spin": "singlet", "tries": 328, "path": "None was found, which doesn't show that the reaction is slow."}], "run_times": ["search over shapes, conformers and spins, with the learned potential OrbMol-v2, 4 runs (2 to 13 atoms): 12 to 95 s each on 4 vCPUs (AMD EPYC, Intel Xeon).", "ωB97X-D3(BJ) relaxations and vibrations, and single points in four functionals, in PySCF (10 atoms): 663 s on 8 vCPUs (AMD EPYC).", "ωB97X-D3(BJ) relaxations and vibrations, and single points in four functionals, in PySCF, 2 runs (2 to 5 atoms): 8 to 63 s each on 4 vCPUs (AMD EPYC).", "ωB97X-D3(BJ) relaxations and vibrations, and single points in four functionals, in PySCF (13 atoms): 1,816 s on 16 vCPUs (AMD EPYC).", "search for a reaction's path, with the learned potential OrbMol-v2, 3 runs (15 atoms): 501 to 584 s each on 16 vCPUs (AMD EPYC, Intel Xeon).", "CCSD(T) in a triple-zeta basis, and MP2 in that and a quadruple-zeta one, in PySCF (10 atoms): 3,558 s on 16 vCPUs (AMD EPYC).", "CCSD(T) in a triple-zeta basis, and MP2 in that and a quadruple-zeta one, in PySCF, 2 runs (2 to 5 atoms): 4 to 26 s each on 4 vCPUs (AMD EPYC).", "CCSD(T) in a triple-zeta basis, and MP2 in that and a quadruple-zeta one, in PySCF (13 atoms): 3,907 s on 32 vCPUs (AMD EPYC)."]}